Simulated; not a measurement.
{"material": "amorphous Ge₂₃Se₇₇", "family": "chalcogenide glasses", "design": {"Ge": 23, "As": 0, "Sb": 0, "Si": 0, "Ga": 0, "chalcogens": {"Se": 100}}, "nominal_atomic_percent": {"Ge": 23, "Se": 77.0}, "method": "One small cell of this glass, which a learned potential quenched from the melt. r²SCAN-D3 in the DFT code relaxed the atoms without spin, in a cell whose volume the potential had set, and HSE06 was run on the result. A gap lies between a cell's highest filled and lowest empty levels at Γ. The gap without tail states leaves about four orbitals per hundred atoms out of each band. The formation energy is from the elements' crystals, with no correction. The quench is many orders of magnitude faster than any real melt's, and the glass has no hydrogen or pores, so a deposited film may be denser or lighter. This composition may crystallise or unmix when it is really melted. In tests r²SCAN-D3 lowered the potential's resting cells by 20 to 75 meV/atom, so the potential's structures are approximate.", "check_against_measurements": "None of these values has been checked against measurements.", "atoms_in_the_cell": {"Ge": 18, "Se": 61}, "shows_crystalline_order": false, "formation_energy_ev_per_atom": -0.127, "r2scan_gap_ev": 1.376, "r2scan_gap_without_tail_states_ev": 1.868, "hse06_gap_ev": 2.001, "hse06_gap_without_tail_states_ev": 2.506, "relaxation": {"converged": true, "steps": 39, "energy_change_ev": -2.349, "largest_force_left_ev_per_angstrom": 0.055}, "structure_from_the_learned_potential": {"cubic_cell_side_angstrom": 13.753, "positions_angstrom": {"Ge": [[10.498, 11.369, 11.669], [6.105, 10.073, 9.369], [7.104, 5.404, 1.975], [9.951, 3.461, 1.969], [3.552, 5.532, 9.532], [2.129, 1.432, 4.189], [6.634, 11.992, 2.839], [1.023, 6.824, 13.648], [13.093, 10.034, 5.069], [6.739, 8.926, 2.742], [4.965, 1.207, 3.036], [0.664, 12.186, 2.792], [9.24, 3.349, 8.411], [12.118, 5.307, 13.534], [11.042, 5.017, 6.079], [5.945, 3.2, 9.087], [7.624, 9.565, 6.292], [3.13, 8.235, 10.954]], "Se": [[8.238, 10.557, 1.85], [13.235, 13.752, 13.466], [5.528, 10.32, 7.088], [4.572, 6.419, 11.504], [9.928, 13.314, 12.92], [4.936, 10.378, 3.298], [2.865, 6.192, 4.934], [12.878, 9.78, 9.654], [11.68, 9.735, 3.185], [11.993, 3.162, 4.879], [12.449, 11.405, 1.689], [7.506, 7.8, 4.686], [12.864, 11.252, 11.483], [4.403, 2.415, 10.739], [10.598, 1.106, 11.258], [0.171, 11.229, 8.126], [1.012, 4.716, 4.827], [8.988, 11.39, 5.547], [6.714, 3.919, 0.158], [2.075, 7.307, 9.013], [7.873, 3.91, 10.259], [8.744, 4.74, 6.556], [7.368, 11.944, 10.198], [3.854, 13.652, 4.699], [2.567, 7.486, 2.996], [2.694, 5.868, 1.302], [8.514, 2.437, 0.365], [12.785, 7.121, 1.158], [8.723, 1.102, 7.813], [10.084, 2.12, 3.956], [7.268, 8.017, 9.62], [13.139, 7.914, 6.161], [10.111, 5.771, 12.345], [9.557, 11.516, 9.485], [10.886, 7.812, 11.417], [6.737, 2.488, 4.009], [3.137, 2.527, 2.34], [1.507, 10.663, 4.381], [6.223, 7.392, 1.024], [13.753, 0.548, 3.634], [1.818, 13.624, 13.285], [11.488, 3.393, 9.206], [9.383, 5.67, 2.59], [8.892, 8.395, 7.976], [2.483, 12.157, 1.234], [1.834, 2.898, 6.052], [12.114, 3.302, 1.033], [12.27, 5.352, 8.088], [5.068, 5.007, 7.794], [1.676, 8.893, 12.724], [9.759, 9.384, 12.787], [11.42, 7.004, 4.826], [7.417, 13.04, 4.842], [0.256, 5.228, 12.074], [6.399, 1.373, 7.611], [12.898, 1.451, 11.636], [12.185, 11.626, 6.584], [5.941, 13.657, 1.318], [4.142, 10.359, 10.665], [2.447, 3.469, 9.979], [5.846, 4.674, 3.873]]}}, "structure_relaxed_by_dft": {"cubic_cell_side_angstrom": 13.753, "positions_angstrom": {"Ge": [[10.377, 10.826, 11.79], [6.131, 10.022, 9.387], [7.113, 5.42, 1.92], [10.158, 3.568, 2.136], [3.582, 5.451, 9.504], [2.391, 1.82, 3.511], [6.685, 12.02, 2.52], [0.998, 6.899, 13.664], [12.975, 10.146, 5.264], [6.591, 8.986, 2.482], [5.194, 1.346, 2.489], [0.07, 12.544, 3.066], [9.324, 3.154, 8.556], [12.117, 5.414, 13.548], [11.051, 5.164, 6.358], [5.974, 3.058, 9.129], [7.259, 9.558, 6.194], [3.293, 8.13, 11.019]], "Se": [[8.322, 10.5, 1.778], [0.933, 1.188, 13.006], [5.257, 10.295, 7.162], [4.53, 6.176, 11.569], [10.255, 12.692, 13.265], [4.816, 10.541, 2.671], [3.08, 6.808, 4.911], [12.92, 9.287, 9.667], [11.626, 10.007, 3.308], [12.101, 3.422, 5.067], [11.458, 12.352, 3.415], [7.029, 7.878, 4.519], [12.688, 10.319, 11.741], [4.36, 2.512, 10.834], [11.085, 0.653, 11.863], [13.74, 11.071, 8.357], [1.498, 5.134, 5.483], [8.703, 11.356, 5.543], [6.857, 3.699, 0.28], [2.327, 7.374, 8.964], [7.874, 3.685, 10.378], [8.801, 4.644, 6.787], [7.466, 11.895, 10.062], [3.858, 0.036, 4.032], [2.422, 7.803, 2.915], [2.611, 5.989, 1.39], [9.007, 2.737, 0.229], [12.679, 7.424, 0.937], [8.757, 0.902, 8.062], [10.286, 2.267, 4.153], [7.063, 7.881, 9.454], [13.255, 7.934, 6.137], [10.054, 5.463, 12.355], [9.666, 11.29, 9.57], [10.325, 7.438, 11.17], [6.718, 2.619, 3.859], [3.471, 2.651, 1.535], [1.271, 11.197, 4.652], [6.271, 7.35, 0.817], [0.147, 1.147, 3.269], [2.03, 12.992, 13.726], [11.636, 3.202, 9.143], [9.368, 5.754, 2.599], [8.592, 8.269, 7.694], [0.377, 11.646, 0.881], [2.74, 3.147, 5.475], [12.319, 3.511, 1.197], [12.176, 5.385, 8.453], [5.16, 4.872, 7.838], [1.837, 8.9, 12.709], [9.183, 8.954, 12.646], [11.082, 7.328, 5.338], [7.228, 12.948, 4.684], [0.303, 5.197, 12.171], [6.566, 1.464, 7.448], [13.318, 0.376, 11.276], [11.993, 11.589, 6.894], [6.341, 13.735, 0.939], [4.392, 10.226, 10.968], [2.439, 3.384, 9.838], [5.746, 4.718, 3.761]]}}, "run_times": ["a learned potential's quench at 0.5 K/ps in LAMMPS, 4 melts to a run, 4 runs (400 atoms): 5,763 to 5,833 s each on 4 vCPUs (AMD EPYC).", "a learned potential's quench of 6 small cells in LAMMPS (79 atoms): 194 s on 4 vCPUs (AMD EPYC).", "r²SCAN-D3 relaxation, 6 runs (79 to 81 atoms): 131 to 389 s each on 16 vCPUs (AMD EPYC, Intel Xeon).", "r²SCAN-D3 single point, 6 runs (79 to 81 atoms): 7 to 13 s each on 16 vCPUs (AMD EPYC, Intel Xeon).", "HSE06 single point, 6 runs (79 to 81 atoms): 31 to 54 s each on 16 vCPUs (AMD EPYC, Intel Xeon)."]}